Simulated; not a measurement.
{"series": "The size of Os on a site of Ga in crystals with a gap, at the charge +1", "what_changes": "the host", "about": "These values are gathered from the members' own records, and the series may have further members that aren't given here. A pair of members is compared in the methods that have both. The methods disagree on it if two put it in opposite orders, each by more than any stated margin, and it's otherwise too close to tell if one is within that margin. Signs are counted likewise. A percentage is null where the mean size is within the margin. Agreement between methods doesn't show that they're right.", "quantities": [{"quantity": "the relaxation volume with the Fermi level tied to the conduction band's edge, in Å³", "methods_and_checks": ["Plane-wave PAW DFT, from supercells' stresses, with each method on its own lattice. Against measurements, and as a share of their mean size, HSE06 missed the volumes of 12 dopants in Si, Ge, GaAs and diamond by 20% on average, the pressure shifts of 16 levels in Si, Ge, GaAs and InP by 19%, and the traceless dipoles of 6 defects in Si and diamond by 26%, with every clear sign right. Most of those levels' shifts are largely the band's own. No other host was checked, and so no oxide or nitride."], "members": [{"member": "In0.5Ga0.5As ordered in (001) planes", "HSE06": 14.2, "DD-r²SCAN": 14.2, "r²SCAN": 13.8}, {"member": "crystalline InGaZnO4 with Ga and Zn ordered", "HSE06": 10.3, "DD-r²SCAN": 10.5, "r²SCAN": 10.4}, {"member": "wurtzite GaN", "HSE06": 9.8, "DD-r²SCAN": 9.8, "r²SCAN": 9.9, "HSEsol": 9.4}, {"member": "zinc-blende GaAs", "HSE06": 16.9, "DD-r²SCAN": 16.9, "r²SCAN": 16.6}, {"member": "zinc-blende GaP", "HSE06": -5.7, "DD-r²SCAN": -5.0, "r²SCAN": -5.1}, {"member": "β-Ga2O3", "HSE06": 10.7, "DD-r²SCAN": 10.7, "r²SCAN": 10.7}], "agreement": {"margin": 0.7, "all methods": {"on_each_member's_sign": {"agree": 6, "disagree": 0}, "on_each_pair's_order": {"agree": 13, "disagree": 0, "too_close_to_tell": 2}}, "DD-r²SCAN against HSE06": {"on_each_member's_sign": {"agree": 6, "disagree": 0}, "on_each_pair's_order": {"agree": 13, "disagree": 0, "too_close_to_tell": 2}, "mean_difference": 0.15, "mean_absolute_difference_as_percent_of_the_mean_size": 1.3, "mean_absolute_difference_in_changes_between_members_as_percent_of_their_mean_size": 3.2}, "r²SCAN against HSE06": {"on_each_member's_sign": {"agree": 6, "disagree": 0}, "on_each_pair's_order": {"agree": 13, "disagree": 0, "too_close_to_tell": 2}, "mean_difference": 0.0167, "mean_absolute_difference_as_percent_of_the_mean_size": 2.2, "mean_absolute_difference_in_changes_between_members_as_percent_of_their_mean_size": 5.0}}}]}